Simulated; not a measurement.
{"formula": "Fr2KGdAt6", "space_group": "Fm-3m", "property": "effective masses", "method": {"name": "r²SCAN+rVV10 without spin–orbit coupling or phonons, as the bare bands' conductivity masses, averaged over each edge's carriers at 300 K", "program": "The DFT code and BoltzTraP2 26.3.1", "known_error": "We have no test on magnets or on bands as narrow as its electrons', whose masses depend strongly on the functional, and whose real carriers often hop as small polarons."}, "notes": ["The distance to the next band is the least at one k-point, among the states within 0.1 eV of the edge.", "A density-of-states mass is that of one band with both spins which would hold as many carriers.", "Spin–orbit coupling on its heavy atoms can change the masses markedly.", "Spin–orbit coupling splits a degenerate valence top, and in our tests on nine cubic crystals made the holes' density-of-states mass 1.8 times lighter.", "The moments are held in their order, which a real crystal may have lost at 300 K. Another order, even of nearly the same energy, can halve or double a heavy mass.", "Values are capped at 50 mₑ. A heavier mass is only rough, and the interpolation's noise can make it far too light.", "The remaining notes are on the crystal's structure and ground state.", "Nearly all the compounds of At and Fr from which the hull is built are copies of like elements' compounds, so a missing competing phase is likelier than usual.", "Spin–orbit coupling, left out unless a result names it, is strong in At. In our r²SCAN tests it raised four astatides' formation energies by 0.2 eV per At atom, lowered KAtF₄'s by as much, and narrowed the astatides' gaps by up to 0.9 eV.", "The gap in r²SCAN+rVV10 is typically 20 to 30% too narrow, by our tests.", "With spin–orbit coupling a gap in r²SCAN+rVV10 is usually too narrow, so it needn't be nearer the real one than the gap without.", "r²SCAN+rVV10 can choose the wrong magnetic order, or give one to a crystal that really has none."], "caution": "Some of these results are doubtful; see the notes after them.", "structure": {"cell": {"a": 12.882}, "sites": [["Fr", "8c", 0.25, 0.25, 0.25], ["K", "4a", 0, 0, 0], ["Gd", "4b", 0.5, 0.5, 0.5], ["At", "24e", 0.259, 0, 0]], "relaxed_in": "r²SCAN+rVV10", "starting_structure": "a guess, made by putting other elements into another crystal's structure, with its cell estimated from like compounds, by learned potentials and a fit to DFT's volumes"}, "values": {"electron_mass_mₑ": "over 50", "electron_density_of_states_mass_mₑ": 23, "effective_density_of_conduction_states_at_300_K_per_cm3": 2.7e+21, "conduction_bottom_at": "Γ", "distance_to_the_next_conduction_band_of_its_spin_eV": 0.04, "distance_to_the_conduction_bottom_of_the_other_spin_eV": 0.7, "hole_mass_mₑ": 1.4, "hole_density_of_states_mass_mₑ": 4.9, "effective_density_of_valence_states_at_300_K_per_cm3": 2.7e+20, "valence_top_at": "Γ", "distance_to_the_next_valence_band_of_its_spin_eV": 0.0, "distance_to_the_valence_top_of_the_other_spin_eV": 0.01}, "ground_state": {"method": "r²SCAN+rVV10", "program": "dft", "energy_above_hull_meV_per_atom": 45, "magnetic_order": "ferromagnetic", "kind_of_order_is_decided_in_this_method": false}, "notes_on_the_results": {"notes": ["Electrons, whose edge lies at Γ: 740 mₑ in all directions. Their density-of-states mass, that of one band with both spins which would hold as many carriers as all their valleys do, is 22.8 mₑ. At the edge's own wavevector, the next band of its spin lies 0.06 eV higher. Among the states within 0.1 eV of the edge, that vertical distance falls to about 0.04 eV. The other spin's edge lies about 0.70 eV higher.", "Three bands of one spin meet at the valence top, to within 5 meV.", "HSE06 puts the conduction bottom in the other spin, so the electrons' masses may differ from these.", "The conduction bottom is probably gadolinium's empty 4f level, as it chiefly was in 161 of the 162 similar crystals with such heavy electrons whose edges we analysed. The electrons' masses then depend strongly on where that level falls, and in one repeat a second code's was nearly three times as heavy.", "The remaining notes are on the crystal's structure and ground state.", "The magnetic order is undecided, since the lowest states are too close to rank with confidence. The spins lie 9.1 Å or more apart and hardly couple, so they would be paramagnetic at all but the lowest temperatures."]}, "run_times": {"this_property": ["r²SCAN+rVV10 single point with band energies, 6 runs (10 atoms, 4×4×4 k-mesh, spin-polarised): from 36 s (bands at 10 k-points) to 9.4 min (bands at 320 k-points) on 16 vCPUs (Intel Xeon), summing to 18 min.", "r²SCAN+rVV10 single point with band energies (10 atoms, 4×4×4 k-mesh, bands at 1 k-point, spin-polarised): 2.9 min on 4 vCPUs (Intel Xeon).", "BoltzTraP2, band interpolation and Boltzmann transport (10 atoms, 19 bands, 236 irreducible k-points): 7 s on 4 vCPUs (AMD EPYC).", "Together these used 4.9 vCPU-hours."]}}